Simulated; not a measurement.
{"property": "ideal shear strength", "host": "WSi2", "host_structure": "C11b", "load": "shear on (1 1 0) along [1 -1 1]", "hydrostatic_pressure_GPa": -2, "series": ["The ideal strength of C11b WSi2 in shear on (1 1 0) along [1 -1 1], by pressure"], "definition": "The crystal's (1 1 0) planes, whose normal is z, are sheared evenly towards [1 -1 1], which is x, with its atoms and the other five stresses relaxed. The pressure, which is negative in tension, is applied first and kept. Strains are from that state, and stresses are beyond it. The ideal strength is the first peak of the true stress against the engineering strain, along a path that keeps the cell's periodicity and the symmetry that the load leaves. It is an upper bound for a crystal with no defects, and real ones usually fail far below it.", "method": "r²SCAN, PBEsol and RPBE each relaxed the crystal and followed its own path, in VASP 6.6.1 (a patched build), in a cell of 3 atoms with 4,000 k-points and Methfessel–Paxton smearing of 0.2 eV. All values are from plane waves to 600 eV and the PAW datasets W_sv_GW and Si. Stresses were corrected for the basis's Pulay stress. An optimiser of ours relaxed whatever the load's symmetry leaves free, until what was left should change the stress by about 1% or 0.02 GPa, though a point, even the peak, can be some 6% high where the crystal is about to give way. The highest point was then nudged, within that symmetry, and relaxed again more tightly. A fall of under 2% or 0.12 GPa isn't counted as a peak. The peak is the highest calculated point, so its strain can be off by half a step, and its stress can be about 2% low. The runs had no spin, and at the highest stress a start from parallel moments found no lower state. r²SCAN's path was tested near its highest stress, and further back if it was unstable there. The test took the phonons by finite displacements (Phonopy), at the 12 wavevectors of a supercell of 36 atoms with 125 k-points, and long waves in every direction from the elastic constants under that stress. It misses instabilities at other wavevectors, and any that has healed by that strain. Wavevectors are in the conventional cell's reciprocal vectors. There is no spin–orbit coupling, zero-point motion or temperature.", "known_errors": "Values of this sort haven't been checked against measurements. In a sample of cases, a finer k-mesh with less smearing moved most peaks by under 1%, but several metals' by up to 7%. Where a curve pauses, the mesh can also decide whether that pause counts as the first peak, and so change the value severalfold. Single points in a second code, our DFT code, on the same structures gave most peak stresses within 2%, and all over 1 GPa within 6%. A metal's first slope is less certain than its peak. ", "peak_stress_GPa": {"r2SCAN": 29.9, "PBEsol": 27.8, "RPBE": 25.4}, "agreement": "The methods span 4.5 GPa, or 16% of their mean size.", "strain_at_the_peak_percent": {"r2SCAN": 24.5, "PBEsol": 24.5, "RPBE": 24.5}, "how_the_path_ends": {"r2SCAN, PBEsol and RPBE": "The stress passes through a smooth peak."}, "earlier_instability": "In r²SCAN no tested phonon or long wave is clearly unstable at a strain of 21.0%, where the stress is 98% of its highest.", "unstrained_crystal": {"space_group": "I4/mmm (139)", "conventional_cell_to_which_the_indices_refer": {"r2SCAN": {"a_ang": 3.221, "c_ang": 7.819}, "PBEsol": {"a_ang": 3.214, "c_ang": 7.836}, "RPBE": {"a_ang": 3.252, "c_ang": 7.912}}, "structure_r2SCAN": {"cell_ang": [[2.232, -3.936, 0.0], [4.525, 0.0, 0.0], [-3.378, 1.968, 2.277]], "atoms_ang": ["W 0.000 0.000 0.000", "Si 2.264 -1.319 0.000", "Si 4.493 -2.617 0.000"]}}, "path_r2SCAN": {"columns": ["strain_percent", "stress_GPa", "enthalpy_meV_per_atom", "volume_change_percent", "strain_along_z_percent", "the_W–Si_bond_that_stretches_most_ang"], "rows": ["0.0 | 0.0 | 0.0 | 0.0 | 0.0 | 2.617", "1.4 | 2.82 | 1.7 | 0.0 | 0.0 | 2.629", "3.5 | 6.98 | 10.4 | 0.1 | 0.1 | 2.649", "7.0 | 13.5 | 40.8 | 0.3 | 0.4 | 2.685", "10.5 | 19.3 | 89.6 | 0.7 | 0.9 | 2.728", "14.0 | 23.8 | 153.5 | 1.3 | 1.5 | 2.778", "17.5 | 27.2 | 228.9 | 2.0 | 2.3 | 2.835", "21.0 | 29.3 | 312.2 | 2.8 | 3.1 | 2.899", "24.5 | 29.9 | 398.3 | 3.7 | 4.1 | 2.969", "28.0 | 29.0 | 483.3 | 4.7 | 5.1 | 3.047"]}, "tests_of_stability_r2SCAN": {"columns": ["strain_percent", "lowest_phonon", "stiffness_of_the_softest_long_wave_GPa"], "rows": ["21.0 | 0.29 THz at q = (0.5, -0.5, 0) | 35.5"]}, "path_PBEsol_strain_percent_and_stress_GPa": "0.0 0.0; 1.4 2.69; 3.5 6.65; 7.0 12.8; 10.5 18.0; 14.0 22.2; 17.5 25.4; 21.0 27.3; 24.5 27.8; 28.0 27.0", "path_RPBE_strain_percent_and_stress_GPa": "0.0 0.0; 1.4 2.5; 3.5 6.18; 7.0 11.8; 10.5 16.6; 14.0 20.5; 17.5 23.4; 21.0 25.0; 24.5 25.4; 26.2 25.2; 28.0 24.4", "at_the_highest_stress_r2SCAN": {"space_group": "P-1 (2)", "stresses_xx_yy_zz_yz_xz_xy_GPa_tension_positive": [-0.01, 0.0, -0.01, 0.0, 29.9, 0.0], "bonds_in_the_cell_with_their_lengths_unstrained_and_here_ang": ["2 W–Si: 2.62 to 2.97", "1 Si–Si: 2.64 to 2.97", "1 Si–Si: 2.58 to 2.60", "2 W–Si: 2.62 to 2.62", "1 Si–Si: 2.64 to 2.64", "2 W–Si: 2.62 to 2.61", "2 W–Si: 2.62 to 2.60", "1 Si–Si: 2.64 to 2.60", "1 Si–Si: 2.64 to 2.56", "2 W–Si: 2.62 to 2.54"], "structure": {"cell_ang": [[2.27, -3.912, 0.0], [4.535, 0.0, 0.0], [-2.845, 2.036, 2.371]], "atoms_ang": ["W 0.000 0.000 0.000", "Si 2.278 -1.300 -0.006", "Si 4.527 -2.613 0.006"]}}, "run_times": ["r²SCAN relaxation of the crystal, in VASP, 2 runs (3 atoms): 149 to 480 s each on 16 vCPUs (AMD EPYC).", "r²SCAN relaxations along the path, in VASP, 4 runs (3 atoms): 1,323 to 2,719 s each on 16 vCPUs (AMD EPYC, Intel Xeon).", "r²SCAN single point at the peak, and a trial of moments, in VASP (3 atoms): 1,048 s on 16 vCPUs (Intel Xeon).", "r²SCAN phonons and stiffness of the unstrained crystal, in VASP (24 atoms): 1,461 s on 32 vCPUs (AMD EPYC).", "r²SCAN phonons and stiffness of the strained crystal, in VASP (36 atoms): 8,452 s on 32 vCPUs (AMD EPYC).", "PBEsol relaxation of the crystal, in VASP (3 atoms): 76 s on 16 vCPUs (AMD EPYC).", "PBEsol relaxations along the path, in VASP, 2 runs (3 atoms): 462 to 1,212 s each on 16 vCPUs (AMD EPYC).", "RPBE relaxation of the crystal, in VASP (3 atoms): 93 s on 16 vCPUs (AMD EPYC).", "RPBE relaxations along the path, in VASP (3 atoms): 1,141 s on 16 vCPUs (AMD EPYC)."]}